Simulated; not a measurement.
{"reaction": "Pt(CH3)2(CO) + SiH2Cl2 → PtH(SiHCl2)(CH3)2(CO)", "what": "Oxidative addition in the gas: the metal inserts into the Si–H bond of SiH2Cl2.", "about": "One reaction of two uncharged molecules in the gas. The first is a precursor for atomic layer or chemical vapour deposition, a fragment of one or the product of its earlier exchanges, and the other a co-reactant, etchant, by-product or radical that it may meet. Such reactions run where doses overlap, and are only analogues of those on a surface. The reaction was listed by rule, so the same pair may react faster in another way, and its molecules may never have been made. Each is taken as a monomer, though some, such as BH3 and many of Al's, dimerise. Formulas show which atoms are joined, and no multiple bonds.", "method": {"program": "PySCF 2.15.1, in Gaussian basis sets with density fitting. Elements beyond Kr have scalar-relativistic core potentials, and lighter ones no relativity.", "search": "The learned potential OrbMol-v2 searched each molecule's shapes, conformers and spins. It sought the path from random guesses with the bonds half made, and by drawing the free molecules together, and followed each saddle down on both sides. Isomers of one complex are taken to interconvert freely.", "structures": "The lowest few forms of each molecule and the lowest path's saddles were relaxed in ωB97X-D3(BJ), in def2-TZVP with def2-SVP on C and H. So were that path's intermediates, and the reactants' complex and the deepest one where the potential binds them by over 34 kJ/mol, in one whole spin. That functional also gave the harmonic vibrations (by finite differences), the dipoles, the Mayer bond orders and the Hirshfeld charges, whose free atoms are spherical, spin-restricted Hartree–Fock ones.", "energies": "Single points on those structures in def2-TZVPD, with no counterpoise correction. ωB97M-V is the main method, and each molecule has the spin that is lowest in it. Open shells are unrestricted, and so is a singlet saddle, pair's complex or molecule with a partly filled d shell, where ωB97X-D3(BJ) finds that lower. Those states were tested for stability only in that functional, from which the others start. The d⁰ molecules of Cr, Ru and Os were tested too, unless a doubt says otherwise, but are taken as open shells only where all four functionals prefer that by 8 kJ/mol or more, since exact exchange favours it. Other singlet molecules are restricted and untested. r²SCAN has no exact exchange, and usually puts barriers too low. Spin–orbit coupling is left out, but for the levels of free O, OH and halogen atoms, which are from separate first-order PBE0 runs in our DFT code.", "CCSD(T)": "On restricted Hartree–Fock orbitals with a frozen core, in def2-TZVPP, plus MP2's change on going to def2-QZVPP. It isn't extrapolated to a complete basis. Transition metals' outer s and p shells, and the d shells of Ga to Br and In to I, are correlated in these valence bases with no counterpoise correction, which overbinds their saddles and complexes (by up to 26 kJ/mol, or 39%, in a few tests in MP2).", "thermal_terms": "Ideal gases at 1 bar, of rigid rotors with unscaled harmonic vibrations, each in one conformer. The entropy of modes under about 100 cm⁻¹ is damped by Grimme's formula. All the methods share these terms.", "rates": "Transition-state theory from the free reactants over each saddle, with Eckart's tunnelling. That is in series with their meeting, as hard spheres 5 Å across, and with the products' parting, by detailed balance with such a meeting (or for a single product, with its falling apart at kT/h). They're forward rates, in the limit of high pressure, with any complex in a steady state. An error of 10 kJ/mol changes one eightfold at 300 °C. The shared entropies' error can be tenfold too, and isn't in the spread."}, "known_errors": ["Against measurements on small molecules, ωB97M-V missed three of our five marks. Its reaction enthalpies are off by 7 kJ/mol on average (8%) in 27 cases with no transition metal, which passed, and by 20 (24%) in 14 with one, which missed. Its 16 rates of abstraction are off threefold on average, which passed. Its 12 other rates are off twentyfold, and their changes between like cases by 106%, which missed. The worst are its only two of transition metals: Ti(NMe2)4 with NH3 is ten million times too slow, for no known reason, and Fe(CO)4 with H2, which changes spin, 20,000 times too fast. Its 20 activation energies are off by 7 kJ/mol (42%), which missed. In that order CCSD(T), which lacks that Ti case, is off by 6%, 16%, elevenfold, eightfold and 21%. Four more cases have no calculated rate. Nearly all the rates are of silanes and germanes, and none is of Mo, W, Ru, Rh or Ir, nor of an exchange between centres, a silylation, an addition to an oxo or a transfer of O.", "In 47 random cases with a rate, most of them small, a separate search from other random starts gave one over ten times higher in 1 (2%), by 300,000 times, and over ten times lower in 2.", "DFT refines only the potential's lowest saddle for a stage, unless that fails. "], "molecules": {"Pt(CH3)2(CO)": {"spin": "singlet", "charges_e": ["Pt +0.26"], "dipole_D": 0.63, "symmetry_number": 1}, "SiH2Cl2": {"spin": "singlet", "reacting_bonds": ["Si–H 1.47 Å, order 0.94"], "charges_e": ["Si +0.35"], "dipole_D": 1.23, "symmetry_number": 2}, "PtH(SiHCl2)(CH3)2(CO)": {"spin": "singlet", "reacting_bonds": ["Pt–Si 2.31 Å, order 0.76", "Pt–H 1.66 Å, order 0.51"], "charges_e": ["Pt +0.31"], "dipole_D": 1.84, "symmetry_number": 1}}, "the_parted_bond_in_the_product": "Si–H 1.79 Å, order 0.42", "reaction_enthalpy_at_298_K_kJ_mol": {"ωB97M-V": -90.1, "PW6B95-D3(BJ)": -80.3, "PBE0-D3(BJ)": -92.8, "r²SCAN-D4": -91.7, "CCSD(T)": -94.2, "range": "13.9 kJ/mol, 15% of their mean size", "signs": "agree"}, "of_which_zero_point_kJ_mol": 6.4, "reaction_entropy_at_298_K_J_mol_K": -176.0, "ωB97M-V_reaction_free_energy_at_1_bar_kJ_mol": {"100 °C": -23.8, "200 °C": -5.5, "300 °C": 12.8, "400 °C": 30.9}, "paths": [{"whole_spin": "singlet", "tries": 64, "path": "The lowest found. A lower one may exist.", "stages": [{"no_barrier": "On the potential the free reactants can fall together into the product with no barrier. ωB97X-D3(BJ) single points at 21 places on that approach, from +2 to -124 kJ/mol over those molecules in their lowest spins, show none over 4 kJ/mol, though one between two of them wouldn't show, and that functional and basis tend to bind more than ωB97M-V does."}], "lowest_complexes_found": [{"what": "the reactants' complex", "enthalpy_over_the_free_reactants_at_298_K_kJ_mol": {"ωB97M-V": -49.0, "PW6B95-D3(BJ)": -46.7, "PBE0-D3(BJ)": -49.1, "r²SCAN-D4": -48.0, "range": "2.4 kJ/mol, 5% of their mean size", "signs": "agree"}, "entropy_at_298_K_J_mol_K": -169.2, "parting": ["Si–H 1.47 Å, order 0.94"], "forming": ["Pt–Si 2.98 Å, order 0.18", "Pt–H 3.10 Å, order 0.00"], "other_bonds_between_the_two": ["Pt–Cl 2.54 Å, order 0.24"], "charge_on_the_first_reactants_atoms_e": -0.06}]}], "rates": {"no_saddle": "The methods enter only by the reaction's free energy, so their agreement says nothing of the rate's error.", "°C": [100, 200, 300, 400], "log10_rate_constant_cm3_per_molecule_and_s": {"ωB97M-V": [-9.6, -9.5, -9.5, -9.5], "PW6B95-D3(BJ)": [-9.6, -9.5, -9.5, -9.6], "PBE0-D3(BJ)": [-9.6, -9.5, -9.5, -9.5], "r²SCAN-D4": [-9.6, -9.5, -9.5, -9.5], "CCSD(T)": [-9.6, -9.5, -9.5, -9.5], "range": [0.0, 0.0, 0.0, 0.1]}, "ωB97M-V_log10_chance_per_collision": [0.0, 0.0, 0.0, 0.0], "ωB97M-V_limited_at_300_°C_by": "the reactants' meeting, so this is only a ceiling, and the need to line up can make the real rate far lower"}, "doubts": ["A single product has to lose its energy in collisions, so at a reactor's low pressure the rate can be far lower, or the product may fall apart in another way."], "notes_on_the_results": {"doubts": ["In the product the parted bond is only 0.32 Å longer than it was, so some of it remains, as a bridge or as in a σ complex."]}, "run_times": ["search over shapes, conformers and spins, with the learned potential OrbMol-v2, 3 runs (5 to 16 atoms): 13 to 107 s each on 4 vCPUs (AMD EPYC, Intel Xeon).", "ωB97X-D3(BJ) relaxations and vibrations, and single points in four functionals, in PySCF, 2 runs (11 to 16 atoms): 239 to 2,758 s each on 8 vCPUs (AMD EPYC, Intel Xeon).", "ωB97X-D3(BJ) relaxations and vibrations, and single points in four functionals, in PySCF (5 atoms): 66 s on 4 vCPUs (AMD EPYC).", "search for a reaction's path, with the learned potential OrbMol-v2 (16 atoms): 406 s on 16 vCPUs (AMD EPYC).", "ωB97X-D3(BJ) single points along a path, in PySCF (16 atoms): 770 s on 8 vCPUs (Intel Xeon).", "ωB97X-D3(BJ) relaxation of a complex, its vibrations, and single points in four functionals, in PySCF (16 atoms): 1,775 s on 8 vCPUs (AMD EPYC).", "CCSD(T) in a triple-zeta basis, and MP2 in that and a quadruple-zeta one, in PySCF (11 atoms): 671 s on 16 vCPUs (AMD EPYC).", "CCSD(T) in a triple-zeta basis, and MP2 in that and a quadruple-zeta one, in PySCF (5 atoms): 63 s on 4 vCPUs (AMD EPYC).", "CCSD(T) in a triple-zeta basis, and MP2 in that and a quadruple-zeta one, in PySCF (16 atoms): 3,940 s on 32 vCPUs (AMD EPYC)."]}